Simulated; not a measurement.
{"formula": "GdHS", "space_group": "P6_3/mmc", "property": "magnetic ground state among collinear orders", "method": {"name": "r²SCAN", "program": "dft", "known_error": "On compounds whose moments are Gd's in our tests, it told rightly whether a magnet has a net moment or is an antiferromagnet in 74 of 88, and gave a net moment to 14 of the 68 antiferromagnets. Its competing phases and elements may have used any of our builds. Put on one zero, their energies agreed within 0.13 meV per atom in nine of ten, but about one magnetic run in fifty ended in another state."}, "notes": ["The moments are spins alone, and a site's is that within a sphere whose radius is about 0.4 of its atom's shortest bond.", "The gap in r²SCAN is typically 20 to 30% too narrow, by our tests.", "The nearest spins form triangles, whose three spins can't all be opposed. So a non-collinear order, which this search leaves out, may be lower."], "caution": "Some of these results are doubtful; see the notes after them.", "structure": {"cell": {"a": 3.815, "c": 7.461}, "sites": [["Gd", "2c", "1/3", "2/3", 0.25], ["H", "2d", "1/3", "2/3", 0.75], ["S", "2a", 0, 0, 0]], "relaxed_in": "r²SCAN", "starting_structure": "a guess, made by putting other elements into a structure that a learned potential had relaxed, and scaling its cell"}, "values": {"magnetic_order": "antiferromagnetic", "kind_of_order_is_decided_in_this_method": true, "net_moment_μB_per_formula_unit": 0.0, "site_moments_μB": {"Gd": [6.84, -6.84]}, "list_of_orders": [{"order": "the ground state's order (spins opposed in 2/3 of the Gd–Gd pairs at 3.81 Å, 1/3 at 4.33 Å and all at 5.77 Å)", "energy_meV_per_magnetic_atom": -8.1}, {"order": "spins opposed in none of the Gd–Gd pairs at 3.81 Å, all at 4.33 Å and all at 5.77 Å", "energy_meV_per_magnetic_atom": -6.7}, {"order": "spins opposed in 2/3 of the Gd–Gd pairs at 3.81 Å, 1/3 at 4.33 Å and 2/3 at 5.77 Å", "energy_meV_per_magnetic_atom": -6.1}, {"order": "spins opposed in 2/3 of the Gd–Gd pairs at 3.81 Å, half at 4.33 Å and half at 5.77 Å", "energy_meV_per_magnetic_atom": -5.9}, {"order": "parallel spins", "energy_meV_per_magnetic_atom": 0}]}, "ground_state": {"method": "r²SCAN", "program": "dft", "energy_above_hull_meV_per_atom": 0}, "notes_on_the_results": {"notes": ["By their coarse meshes of k-points, the list's energies can be several meV off.", "Spins are opposed in 2/3 of the Gd–Gd pairs at 3.81 Å and in 1/3 at 4.33 Å. The spins form (100) layers 1.1 to 2.2 Å apart, two up and two down. The pairs that S bridges at over 140° are Gd–S–Gd at 5.77 Å (180°), all opposed.", "This is the lowest state found from seven collinear starts. The list's distances and energies, per Gd, are from rougher runs with fewer k-points, on the structure relaxed from parallel spins. With the full k-points, and relaxed only where that promised a gain, this state lies 7.9 meV per Gd below parallel spins. Relaxing this order promised next to no gain, so its structure is the one to which the parallel start relaxed. The list leaves out further states, from −3.7 up."]}}